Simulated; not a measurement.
{"formula": "CoGaGe", "space_group": "P4/nmm", "property": "Bader charges", "method": {"name": "r²SCAN, with Bader's analysis of the density", "program": "our DFT code", "known_error": "In our tests on over 100 crystals, our DFT code's and VASP's mean charges of an element differed by 0.01 e in the median, and by about 0.3 e at most, in perchlorates, where our DFT code's match a calculation with all the electrons."}, "notes": ["A Bader charge is not an oxidation state: in a salt it's usually smaller, and in an alloy it also counts how the atoms share the space.", "Our own script averages the atoms' charges, and gives any maximum of the density on a bond between two like atoms of a non-metal or metalloid to those atoms.", "Electrons between the atoms, as in an electride, count as an atom's unless the density has a maximum there.", "The remaining notes are on the crystal's structure and ground state.", "r²SCAN can give a metal moments that are too large, or that the real one lacks, and can choose the wrong order."], "caution": "The crystal's structure or ground state is in some doubt; see the notes after the results.", "structure": {"origin_choice": 2, "cell": {"a": 3.959, "c": 5.433}, "sites": [["Co", "2a", 0.75, 0.25, 0], ["Ga", "2c", 0.25, 0.25, 0.279], ["Ge", "2c", 0.25, 0.25, 0.7369]], "relaxed_in": "r²SCAN", "starting_structure": "a guess, made by putting other elements into another crystal's structure, and relaxing or resizing it with learned potentials"}, "values": {"mean_charges_e": {"Co": -0.24, "Ga": 0.4, "Ge": -0.15}, "mean_basin_volumes_Å3": {"Co": 11.8, "Ga": 13.9, "Ge": 16.9}}, "ground_state": {"method": "r²SCAN", "program": "our DFT code", "energy_above_hull_meV_per_atom": 0, "magnetic_order": "antiferromagnetic", "kind_of_order_is_decided_in_this_method": false}, "notes_on_the_results": {"notes": ["The remaining notes are on the crystal's structure and ground state.", "Learned potentials relaxed some other structures of this formula and put them higher, and DFT didn't calculate them, so one may still be lower.", "The magnetic order is undecided, since the lowest states are too close to rank with confidence."]}, "run_times": {"this_property": ["Our DFT code, r²SCAN single point with Bader charges (12 atoms, 486 k-points, spin-polarised): 20 s on 16 vCPUs (AMD EPYC)."]}}